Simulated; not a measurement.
{"formula": "Mn5Te8", "space_group": "C2/m", "property": "Bader charges", "method": {"name": "r²SCAN+rVV10, with Bader's analysis of the density", "program": "our DFT code", "known_error": "In our tests on over 100 crystals, our DFT code's and VASP's mean charges of an element differed by 0.01 e in the median, and by about 0.3 e at most, in perchlorates, where our DFT code's match a calculation with all the electrons."}, "notes": ["Sites are numbered by element in the order of the structure's list, and are given only where an element's atoms differ by 0.05 e or more.", "A Bader charge is not an oxidation state: in a salt it's usually smaller, and in an alloy it also counts how the atoms share the space.", "Our own script averages the atoms' charges, and gives any maximum of the density on a bond between two like atoms of a non-metal or metalloid to those atoms.", "Electrons between the atoms, as in an electride, count as an atom's unless the density has a maximum there.", "The values leave out spin–orbit coupling.", "The remaining notes are on the crystal's structure and ground state.", "r²SCAN+rVV10 can give a metal moments that are too large, or that the real one lacks, and can choose the wrong order.", "r²SCAN's large moments on Mn made several metals' volumes over 5% too large in our tests."], "structure": {"cell": {"a": 12.175, "b": 8.019, "c": 9.164, "beta": 131.03}, "sites": [["Mn", "2a", 0, 0, 0], ["Mn", "4h", 0, 0.266, 0.5], ["Mn", "4i", 0.2653, 0, 0.0113], ["Te", "4i", 0.0294, 0, 0.3312], ["Te", "4i", 0.4488, 0, 0.6659], ["Te", "8j", 0.2071, 0.2495, 0.1711]], "relaxed_in": "r²SCAN+rVV10", "starting_structure": "a guess, made by putting other elements into another crystal's structure, and relaxing or resizing it with learned potentials"}, "values": {"mean_charges_e": {"Mn": 0.92, "Te": -0.57}, "charges_of_unlike_sites_e": {"Te1": -0.59, "Te2": -0.52, "Te3": -0.59}, "mean_basin_volumes_Å3": {"Mn": 12.8, "Te": 34.2}}, "ground_state": {"method": "r²SCAN+rVV10", "program": "our DFT code", "energy_above_hull_meV_per_atom": 10, "magnetic_order": "ferromagnetic"}, "run_times": {"this_property": ["Our DFT code, r²SCAN+rVV10 single point with Bader charges (13 atoms, 256 k-points, spin-polarised): 65 s on 16 vCPUs (AMD EPYC)."]}}